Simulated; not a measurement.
{"material": "P-4m2 Ga₂AsP(112) [zincblende (110)] on Pnma LaRhO₃(100)", "family": "junctions of semiconductors and insulators", "design": {"substrate": "LaRhO3", "film": "Ga2AsP", "fit": 1}, "method": "One abrupt interface between two stoichiometric slabs in vacuum, at 0 K, with the film strained to the substrate. Indices are on the axes of each space group's standard setting. Each crystal was relaxed beforehand in r²SCAN+rVV10 in VASP. The learned potential PET-MAD ranked its faces and endings, and with D3 chose the arrangement, and but for magnetic metals and some other magnets set the film's thinning and inner displacements and each slab's far face, which DFT holds as they are. r²SCAN+rVV10 in our DFT code (PAW, 480 eV, dipole correction) relaxed up to 6 Å on each side of the interface, and the same atoms of each slab alone, for up to three pairs of endings. The values are those of the pair with the highest work of separation less the cost of its two cuts, which is the potential's less what the bare slabs gain in DFT. Band edges are those of the unstrained bulk crystals in HSE06, plus any spin–orbit shift from r²SCAN in VASP, lined up by the atoms' potentials in each slab's middle, and followed to the interface along any field there.", "check_against_measurements": {"summary": "The valence offsets were compared with published measurements on 103 pairs, whatever face was measured, and the conduction offsets on 40, many of them derived from measured gaps. They were 0.91 and 0.93 eV off (root mean square). Half of the valence offsets were within 0.38 eV, but 19 missed by over 1 eV, and the worst by 3.9 eV. Sorted afterwards, those with a face that is said to be made neutral by a partly filled plane, or with a warning of a field, did no better than predicting no change, and those with a gap of over 6 eV were about 1.2 eV off. The work and the dipole are unchecked. About a fifth of the library was added after this comparison: most of its magnets, ordered alloys and semimetals, every crystal of over 24 atoms, and those with Pr, Nd or a noble gas.", "properties": {"valence offset": {"bar": "missed, with a mean error in a change of 0.92 eV, against a bar of 0.35 and 1.76 for predicting no change", "least_change_taken_as_resolved": "0.95 eV"}, "conduction offset": {"bar": "missed, with a mean error in a change of 0.70 eV, against a bar of 0.35 and 1.42 for predicting no change", "least_change_taken_as_resolved": "0.95 eV"}}}, "warnings": ["Ga₂AsP is a small ordered cell, which stands for a crystal whose mixed atoms are usually disordered. Its gap and band edges may differ from a random one's by a few tenths of an eV.", "Nothing tests how far the two crystals would react in time, or whether this interface could be grown. Other faces, endings or oxygen contents can give very different values."], "caution": "Some of these results are doubtful; see the notes after them.", "substrate": {"formula": "LaRhO3", "space_group": "Pnma", "lattice_lengths_A": [5.721, 7.881, 5.514], "face": "(100)", "cells_in_the_ending": 1, "outer_planes_before_relaxing": "O₂, LaO at 0.9 Å, Rh₂O at 1.2 Å, La at 1.5 Å", "on_the_relaxed_bare_face": "each element's outermost atom lies at a depth of 0.0 Å for O, 0.6 Å for La and 1.0 Å for Rh", "hse06_gap_eV": 2.15, "r2scan_rvv10_gap_without_spin_orbit_coupling_eV": 0.87, "spin_orbit_coupling_included": true, "bare_ionisation_energy_eV": 5.56, "bare_electron_affinity_eV": 3.41}, "film": {"formula": "Ga2AsP", "space_group": "P-4m2", "lattice_lengths_A": [3.912, 3.912, 5.561], "face": "(112)", "cells_in_the_ending": 1, "outer_planes_before_relaxing": "Ga₂AsP, Ga₂AsP at 2.0 Å", "on_the_relaxed_bare_face": "each element's outermost atom lies at a depth of 0.0 Å for As, 0.1 Å for P and 0.7 Å for Ga", "note": "The lattice lengths are the unstrained crystal's, and the bare levels the strained film's.", "hse06_gap_eV": 1.76, "r2scan_rvv10_gap_without_spin_orbit_coupling_eV": 1.45, "spin_orbit_coupling_included": true, "bare_ionisation_energy_eV": 5.37, "bare_electron_affinity_eV": 3.61}, "fit": "1 cell of Ga₂AsP(112) on 1 of LaRhO₃(100), with [1-10] along [001], in 43.5 Å² and 128 atoms; the film is strained by +0.5% and −0.3% in the plane and +0.2% along its normal", "values": {"valence_offset_eV": 0.65, "conduction_offset_eV": 0.26, "work_of_separation_J_per_m2": 1.88, "shortest_distance_across_A": 1.89, "interface_dipole_eV": 0.46, "alignment": "staggered (type II), with the lower conduction edge in LaRhO₃ and the higher valence edge in Ga₂AsP"}, "standard_errors": {}, "definitions": {"valence_offset_eV": "The film's valence edge less the substrate's.", "conduction_offset_eV": "The film's conduction edge less the substrate's.", "work_of_separation_J_per_m2": "The energy to part the interface into two relaxed slabs, with the film still strained.", "shortest_distance_across_A": "The shortest distance between an atom of the substrate and one of the film.", "interface_dipole_eV": "How far joining raises the film's levels against the substrate's, from where a common vacuum level puts them."}, "search": ["the learned potential PET-MAD, with D3's dispersion, relaxed 48 placings of 2 pairs of endings, and has a work of separation of 1.82 J/m² for this one", "LaRhO₃ ends, before relaxing and in one cell of its face, in O₂, LaO at 0.9 Å, Rh₂O at 1.2 Å, La at 1.5 Å", "Ga₂AsP ends, before relaxing and in one cell of its face, in Ga₂AsP, Ga₂AsP at 2.0 Å", "Ga₂AsP's indices are on its ordered cell's axes, and its (112) is the (110) face of its parent zincblende"], "other_endings": ["in the same DFT with LaRhO₃ ending in O, O at 0.6 Å, LaO at 1.5 Å, Rh₂O at 1.8 Å (the cut goes through a plane of O₂, and leaves it partly filled, with O), which ranks 0.28 J/m² behind: valence offset +0.85 eV, conduction offset +0.47 eV, dipole −0.01 eV and work of separation 1.71 J/m², with a bare ionisation energy of 6.24 eV for LaRhO₃ and P–O nearest across (its joined cell's furthest atom, of O, moved 0.63 Å; less sure, for a rearranged bare slab)"], "bonding": "shortest distance across 1.89 Å (Ga–O, the film's atom first); contacts within 1.17 times their covalent radii and 0.7 Å of both atoms' shortest: Ga–O 4.6 per nm² at 1.89–1.96 Å, P–Rh 2.3 per nm² at 2.51 Å, As–Rh 2.3 per nm² at 2.59 Å, As–La 2.3 per nm² at 3.17 Å", "structure": {"cell_A": [[5.514, 0.0, 0.0], [0.0, 7.881, 0.0], [0.0, 0.0, 60.48]], "symbols": "O O La O Rh Rh O La O O O O La O Rh Rh O La O O O O La O Rh Rh O La O O O O La O Rh Rh O La O O O O La O Rh Rh O La O O O O La O Rh Rh O La O O O O La O Rh Rh O La O O O O La O Rh Rh O La O O Ga As P Ga Ga As P Ga Ga As P Ga Ga As P Ga Ga As P Ga Ga As P Ga Ga As P Ga Ga As P Ga Ga As P Ga Ga As P Ga Ga As P Ga Ga As P Ga", "substrate_atoms": 80, "positions_from_the_learned_potential_A": [[4.57, 3.78, 7.61], [4.58, 0.15, 7.6], [5.46, 5.91, 8.25], [2.37, 1.97, 8.42], [2.92, 0.08, 8.65], [2.91, 3.85, 8.66], [3.23, 5.91, 8.7], [5.48, 1.97, 8.76], [1.1, 4.31, 9.69], [1.1, 7.5, 9.69], [3.77, 3.63, 10.43], [3.77, 0.32, 10.42], [2.62, 5.91, 11.08], [0.52, 1.97, 11.17], [0.0, 0.0, 11.4], [0.0, 3.94, 11.4], [4.97, 5.91, 11.56], [2.8, 1.97, 11.82], [1.66, 4.32, 12.59], [1.66, 7.5, 12.6], [4.44, 3.55, 13.15], [4.44, 0.39, 13.15], [0.08, 5.91, 13.95], [2.22, 1.97, 14.17], [2.76, 0.0, 14.3], [2.76, 3.94, 14.3], [3.29, 5.91, 14.43], [5.43, 1.97, 14.65], [1.08, 4.33, 15.45], [1.08, 7.49, 15.45], [3.83, 3.55, 16.01], [3.83, 0.39, 16.01], [2.67, 5.91, 16.81], [0.54, 1.97, 17.03], [0.0, 0.0, 17.16], [0.0, 3.94, 17.16], [4.98, 5.91, 17.29], [2.84, 1.97, 17.51], [1.68, 4.33, 18.31], [1.68, 7.49, 18.31], [4.44, 3.55, 18.87], [4.44, 0.39, 18.87], [0.08, 5.91, 19.67], [2.22, 1.97, 19.89], [2.76, 0.0, 20.02], [2.76, 3.94, 20.02], [3.29, 5.91, 20.15], [5.43, 1.97, 20.37], [1.08, 4.33, 21.17], [1.08, 7.49, 21.17], [3.83, 3.55, 21.74], [3.83, 0.39, 21.74], [2.67, 5.91, 22.53], [0.54, 1.97, 22.75], [0.0, 0.0, 22.88], [0.0, 3.94, 22.88], [4.98, 5.91, 23.01], [2.84, 1.97, 23.23], [1.68, 4.33, 24.03], [1.68, 7.49, 24.03], [4.43, 3.54, 24.58], [4.43, 0.37, 24.59], [0.03, 5.9, 25.45], [2.21, 1.97, 25.63], [2.73, 0.01, 25.73], [2.75, 3.93, 25.73], [3.23, 5.91, 25.87], [5.4, 1.95, 26.08], [1.08, 4.27, 26.82], [1.05, 7.58, 26.82], [3.82, 3.51, 27.45], [3.76, 0.35, 27.52], [2.66, 6.01, 28.23], [0.45, 1.91, 28.44], [5.46, 7.76, 28.67], [5.5, 3.92, 28.61], [5.03, 5.84, 28.2], [2.72, 2.04, 28.83], [1.7, 4.35, 29.67], [1.7, 7.84, 29.74], [3.11, 7.06, 52.2], [1.98, 5.03, 52.88], [2.02, 1.16, 52.75], [3.2, 3.08, 52.17], [0.78, 1.17, 50.73], [4.93, 7.03, 50.64], [4.93, 3.1, 50.61], [0.81, 5.02, 50.7], [3.52, 3.12, 48.69], [2.15, 1.11, 48.69], [2.16, 5.06, 48.7], [3.55, 7.0, 48.64], [0.79, 5.08, 46.76], [4.92, 3.08, 46.72], [4.94, 7.02, 46.72], [0.79, 1.09, 46.68], [3.55, 7.04, 44.79], [2.17, 5.04, 44.75], [2.18, 1.1, 44.75], [3.55, 3.05, 44.71], [0.79, 1.12, 42.83], [4.92, 7.0, 42.79], [4.94, 3.06, 42.79], [0.79, 5.01, 42.75], [3.55, 3.08, 40.86], [2.17, 1.08, 40.82], [2.18, 5.02, 40.83], [3.55, 6.97, 40.78], [0.79, 5.04, 38.9], [4.92, 3.04, 38.86], [4.94, 6.98, 38.86], [0.79, 1.05, 38.82], [3.55, 7.0, 36.94], [2.17, 5.0, 36.9], [2.18, 1.06, 36.9], [3.55, 3.01, 36.86], [0.78, 1.09, 34.99], [4.92, 6.97, 34.92], [4.92, 3.03, 34.92], [0.77, 4.97, 34.92], [3.54, 3.12, 32.97], [2.2, 1.08, 33.03], [2.17, 5.02, 33.03], [3.51, 6.95, 32.91], [0.74, 4.93, 31.19], [4.9, 2.92, 30.96], [4.78, 6.82, 30.92], [0.7, 0.72, 31.2]], "relaxed_positions_A": [[4.57, 3.78, 7.61], [4.58, 0.15, 7.6], [5.46, 5.91, 8.25], [2.37, 1.97, 8.42], [2.92, 0.08, 8.65], [2.91, 3.85, 8.66], [3.23, 5.91, 8.7], [5.48, 1.97, 8.76], [1.1, 4.31, 9.69], [1.1, 7.5, 9.69], [3.77, 3.63, 10.43], [3.77, 0.32, 10.42], [2.62, 5.91, 11.08], [0.52, 1.97, 11.17], [0.0, 0.0, 11.4], [0.0, 3.94, 11.4], [4.97, 5.91, 11.56], [2.8, 1.97, 11.82], [1.66, 4.32, 12.59], [1.66, 7.5, 12.6], [4.44, 3.55, 13.15], [4.44, 0.39, 13.15], [0.08, 5.91, 13.95], [2.22, 1.97, 14.17], [2.76, 0.0, 14.3], [2.76, 3.94, 14.3], [3.29, 5.91, 14.43], [5.43, 1.97, 14.65], [1.08, 4.33, 15.45], [1.08, 7.49, 15.45], [3.83, 3.55, 16.01], [3.83, 0.39, 16.01], [2.67, 5.91, 16.81], [0.54, 1.97, 17.03], [0.0, 0.0, 17.16], [0.0, 3.94, 17.16], [4.98, 5.91, 17.29], [2.84, 1.97, 17.51], [1.68, 4.33, 18.31], [1.68, 7.49, 18.31], [4.44, 3.55, 18.87], [4.44, 0.39, 18.87], [0.08, 5.91, 19.67], [2.22, 1.97, 19.89], [2.76, 0.0, 20.02], [2.76, 3.94, 20.02], [3.29, 5.91, 20.15], [5.43, 1.97, 20.37], [1.08, 4.33, 21.17], [1.08, 7.49, 21.17], [3.83, 3.55, 21.74], [3.83, 0.39, 21.74], [2.67, 5.91, 22.53], [0.54, 1.97, 22.75], [0.0, 0.0, 22.88], [0.0, 3.94, 22.88], [4.98, 5.91, 23.01], [2.84, 1.97, 23.23], [1.68, 4.33, 24.03], [1.68, 7.49, 24.03], [4.44, 3.55, 24.58], [4.43, 0.36, 24.58], [0.05, 5.9, 25.45], [2.24, 1.96, 25.64], [2.74, -0.01, 25.73], [2.76, 3.93, 25.72], [3.23, 5.9, 25.87], [5.42, 1.94, 26.05], [1.1, 4.26, 26.84], [1.07, 7.57, 26.85], [3.84, 3.52, 27.44], [3.8, 0.34, 27.49], [2.7, 6.0, 28.25], [0.45, 1.9, 28.41], [5.5, 7.74, 28.66], [5.54, 3.9, 28.6], [5.09, 5.83, 28.2], [2.74, 2.02, 28.79], [1.73, 4.33, 29.68], [1.73, 7.84, 29.75], [3.08, 7.09, 52.19], [1.96, 5.07, 52.86], [1.99, 1.19, 52.74], [3.17, 3.11, 52.16], [0.75, 1.2, 50.72], [4.91, 7.06, 50.63], [4.91, 3.14, 50.6], [0.79, 5.06, 50.69], [3.5, 3.15, 48.68], [2.12, 1.15, 48.68], [2.13, 5.1, 48.69], [3.52, 7.03, 48.62], [0.77, 5.11, 46.75], [4.9, 3.12, 46.71], [4.91, 7.06, 46.71], [0.77, 1.12, 46.67], [3.53, 7.07, 44.78], [2.14, 5.08, 44.74], [2.15, 1.14, 44.74], [3.52, 3.08, 44.7], [0.77, 1.15, 42.82], [4.9, 7.04, 42.78], [4.91, 3.1, 42.78], [0.77, 5.04, 42.74], [3.53, 3.11, 40.85], [2.14, 1.12, 40.81], [2.15, 5.06, 40.81], [3.52, 7.0, 40.77], [0.77, 5.07, 38.89], [4.9, 3.08, 38.85], [4.91, 7.02, 38.85], [0.77, 1.08, 38.81], [3.53, 7.03, 36.92], [2.14, 5.04, 36.88], [2.15, 1.1, 36.88], [3.52, 3.04, 36.84], [0.76, 1.12, 34.98], [4.89, 7.0, 34.9], [4.9, 3.06, 34.9], [0.75, 5.0, 34.91], [3.52, 3.15, 32.95], [2.17, 1.13, 33.01], [2.15, 5.06, 33.02], [3.49, 7.0, 32.88], [0.74, 4.97, 31.16], [4.89, 2.97, 30.93], [4.78, 6.86, 30.89], [0.67, 0.79, 31.17]], "largest_force_eV_per_A": 0.028}, "notes_on_the_results": {"warnings": ["Alone, the slab of LaRhO₃ has states deep in its gap, as a face that isn't fully reconstructed does. Its bare levels, the dipole and the work may therefore be far from a real surface's, and so may the line-up where the crystals hardly bond."]}, "run_times": ["structure search with the learned potential PET-MAD and D3 (128 atoms): 387 s on 16 vCPUs (AMD EPYC).", "r²SCAN+rVV10 potentials and edges of a bulk crystal in our DFT code, 2 runs (4 to 20 atoms): 6 to 7 s each on 16 vCPUs (AMD EPYC, Intel Xeon).", "HSE06 band edges of a bulk crystal in our DFT code (20 atoms): 7 s on 60 vCPUs (AMD EPYC).", "HSE06 band edges of a bulk crystal in our DFT code (4 atoms): 6 s on 16 vCPUs (AMD EPYC).", "r²SCAN+rVV10 relaxation of a slab in our DFT code, 5 runs (48 to 128 atoms): 58 to 542 s each on 16 vCPUs (AMD EPYC, Intel Xeon).", "r²SCAN+rVV10 single point of a slab in our DFT code, 5 runs (48 to 128 atoms): 50 to 457 s each on 16 vCPUs (AMD EPYC, Intel Xeon)."]}